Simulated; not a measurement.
{"subject": "Diffusion of Si along the Σ5 (310)[001] symmetric tilt boundary of Rh (fcc)", "series": ["Solutes and the host's own atoms diffusing along the Σ5 (310)[001] symmetric tilt boundary of Rh (fcc), in which the moving element changes", "Diffusion of Si along grain boundaries of Rh (fcc), in which the boundary changes", "Diffusion of Si along the Σ5 (310)[001] symmetric tilt boundary of metals, in which the host changes"], "method": "Plane-wave PAW r²SCAN, at a cutoff of 450 eV, with no spin–orbit coupling, zero-point energy, tunnelling or entropy. The periodic cell has 152 sites and one defect, 9.7 Å from its images. Its size is fixed, as are the atoms at its second boundary, 11.8 Å away. The perfect crystal's cell has 108 sites, and meshes that are about as dense. A learned potential proposed the defect's forms and the hops between them, some of several atoms at once, within about 4.5 Å of the boundary. An optimiser of ours then relaxed on r²SCAN's forces the forms that might be lowest, and the forms and saddles of the lowest routes, aiming at 0.03 eV/Å, on 4 k-points and with a Gaussian smearing of 0.25 eV. Those runs had no spin. It passed by those of the host's hops that the potential, corrected by the case's DFT results, put about 0.3 eV or more under their route's top. Hops in which atoms pass from site to site in a ring round the cell were left out. Each relaxed hop was traced from end to end, in steps that move no atom by more than about 1 Å, so a short one may have no points but its ends and its top. No frequencies were calculated. Each energy is a single point on 28 k-points, with a search for lower electronic states, extrapolated from a smearing of 0.15 eV. There the program solves a few k-points and interpolates to the rest, and the search's trials take a coarser mesh. The other methods are such single points on r²SCAN's deciding structures, on 28 k-points, scaled to their own volume of Rh: PBEsol (360 eV, lengths × 0.9943) and RPBE (360 eV, lengths × 1.0142). Lengths, charges and moments are r²SCAN's. A route is a chain of hops that carries Si on without end, at least partly along the named direction, and its migration barrier is its highest point over that defect's lowest form. A guest and its vacancy or extra atom travel together, within about half the cell's width, so routes on which they part are left out. Each activation energy counts from the lowest state in its own cell, so where the boundary binds the mover it can have a higher one than the crystal and still carry more. An activation energy adds the cost of forming that defect from the lowest state of Si in the same cell, with the host's atoms taken from or given to the perfect crystal.", "known_errors": "In random cases without a gap, a second search, twice as hard and on another potential, changed the easiest direction's value by 0.03 eV on average (2% of the mean value), and by over 0.1 eV in 4 of 32, and the other direction's by 0.02 eV on average (1% of the mean value), and by over 0.1 eV in 3 of 32. In tests, mostly of metals' grain boundaries, a new search in a cell of about twice the area changed the easiest direction's value by 0.15 eV on average (8% of the mean value), and by over 0.1 eV in 7 of 12, and the other direction's by 0.13 eV on average (6% of the mean value), and by over 0.1 eV in 3 of 11. One ordered boundary or interface at 0 K isn't a real one, which is more disordered and has many routes.", "lab_check": "This sort missed its lab check, of activation energies in metals. Differences between guests in one metal were off by 0.41 eV, or 148% of their measured size. Differences between metals' self-diffusion were off by 0.50 eV, or 54% of their measured size. Most guests' measurements are of the triple product, which includes segregation, and were compared with the route's top over the guest in the perfect crystal. The median of three of our higher-energy boundaries stood for a polycrystal. Each was taken in its easiest direction, though a real polycrystal needs the harder ones too.", "clean_boundary": {"method": "r²SCAN", "crystal": "fcc", "sigma": 5, "disorientation_deg": 36.87, "energy_J_m2": 1.458, "excess_volume_A": 0.35, "work_of_separation_J_m2": 4.14, "roomiest_hole_radius_A": 2.08, "roomiest_hole_radius_in_the_bulk_A": 1.9, "repeat_in_coincidence_cells": 1, "found_by": "A search of 3,467 trials on interatomic potentials, ranked by the learned PET-MAD, varied the grains' slide, the boundary's number of atoms and its repeat, at the crystal's composition. r²SCAN relaxed the lowest candidates, and this is the lowest of those that ended soundly, or the simplest that ties with it."}, "doubts": ["Some of these results are doubtful; see the notes after them."], "in_the_perfect_crystal": [{"defect": "Si on a site", "searched": {"PET-MAD": {"starts": 5, "forms": 1}, "r²SCAN": {"forms": 1}}, "forms": [{"form": "A", "Si": {"neighbours_A": {"Rh": [2.66, 2.66, 2.66, 2.66, 2.66, 2.66, 2.66, 2.66, 2.66, 2.66, 2.66, 2.66]}, "next_atom_beyond_those_A": 3.8, "Voronoi_volume_A3": 13.3, "from_the_nearest_Rh_site_A": 0.0, "Bader_charge_e": 0.66}, "over_the_lowest_form_eV": {"r²SCAN": 0.0}}], "lowest_form_over_the_lowest_state_of_Si_here_eV": {"r²SCAN": 0.0, "PBEsol": 0.0, "RPBE": 0.0}}, {"defect": "Si in place of Rh, with one Rh vacancy", "searched": {"PET-MAD": {"starts": 20, "forms": 5, "paths": 9}, "r²SCAN": {"forms": 1, "paths": 2}}, "forms": [{"form": "A", "Si": {"neighbours_A": {"Rh": [2.6, 2.6, 2.6, 2.6, 2.66, 2.66, 2.68, 2.68, 2.68, 2.68, 2.69]}, "next_atom_beyond_those_A": 3.75, "Voronoi_volume_A3": 14.1, "from_the_nearest_Rh_site_A": 0.04, "Bader_charge_e": 0.65}, "emptiest_Rh_site_before_it_was_emptied": {"neighbours_A": {"Rh": [2.69, 2.69, 2.69, 2.69, 2.69, 2.69, 2.69, 2.69, 2.69, 2.69, 2.69, 2.69]}, "next_atom_beyond_those_A": 3.8, "Voronoi_volume_A3": 13.7}, "nearest_atom_to_that_site_now_A": 2.61, "Si_to_that_A": 2.65, "over_the_lowest_form_eV": {"r²SCAN": 0.0}}], "lowest_form_over_the_lowest_state_of_Si_here_eV": {"r²SCAN": 1.71, "PBEsol": 1.93, "RPBE": 1.59}, "main_hops": [{"hop": 1, "between_forms": ["A", "A"], "atoms_that_move_A": [["Si", 2.61]], "Si_at_the_top": {"neighbours_A": {"Rh": [2.32, 2.32, 2.32, 2.32]}, "next_atom_beyond_those_A": 2.96, "Voronoi_volume_A3": 16.3, "Bader_charge_e": 1.23}, "top_over_its_two_ends_eV": {"r²SCAN": [0.42, 0.42]}, "top_over_the_lowest_form_eV": {"r²SCAN": 0.42}}, {"hop": 2, "between_forms": ["A", "A"], "atoms_that_move_A": [["Rh", 2.55]], "Rh_at_the_top": {"neighbours_A": {"Si": [2.28], "Rh": [2.44, 2.51, 2.71, 2.71, 2.72]}, "next_atom_beyond_those_A": 3.19, "Voronoi_volume_A3": 17.2, "Bader_charge_e": -0.29}, "top_over_its_two_ends_eV": {"r²SCAN": [1.15, 1.15]}, "top_over_the_lowest_form_eV": {"r²SCAN": 1.15}}], "lowest_route_in_any_direction": {"hops_in_a_repeat": 4, "repeat_A": 2.69, "highest_hop": 2, "migration_barrier_eV": {"r²SCAN": 1.15, "PBEsol": 1.31, "RPBE": 1.03}}}, {"defect": "Si as an interstitial, or on a site beside an interstitial Rh atom", "not_calculated": "The learned potential put this defect's forms, and any routes that it found, over 1 eV above another's."}], "at_the_boundary": [{"defect": "Si on a site", "searched": {"PET-MAD": {"starts": 23, "forms": 7}, "r²SCAN": {"forms": 2}}, "forms": [{"form": "A", "Si": {"height_A": 1.91, "neighbours_A": {"Rh": [2.37, 2.49, 2.49, 2.51, 2.51, 2.54, 2.68, 2.68, 2.75, 2.77]}, "next_atom_beyond_those_A": 3.54, "Voronoi_volume_A3": 13.3, "from_the_nearest_Rh_site_A": 0.16, "Bader_charge_e": 0.89}, "over_the_lowest_form_eV": {"r²SCAN": 0.0}}], "lowest_form_over_the_lowest_state_of_Si_here_eV": {"r²SCAN": 0.0, "PBEsol": 0.0, "RPBE": 0.01}}, {"defect": "Si in place of Rh, with one Rh vacancy", "searched": {"PET-MAD": {"starts": 167, "forms": 149, "paths": 399}, "r²SCAN": {"forms": 16, "paths": 12, "further_tops_looked_at": 4}}, "forms": [{"form": "A", "Si": {"height_A": 0.61, "neighbours_A": {"Rh": [2.39, 2.39, 2.39, 2.49, 2.49, 2.59, 2.71, 2.72, 2.74]}, "next_atom_beyond_those_A": 3.52, "Voronoi_volume_A3": 13.3, "from_the_nearest_Rh_site_A": 0.29, "Bader_charge_e": 0.9}, "emptiest_Rh_site_before_it_was_emptied": {"height_A": 1.77, "neighbours_A": {"Rh": [2.45, 2.6, 2.63, 2.63, 2.64, 2.64, 2.67, 2.67, 2.72, 2.72]}, "next_atom_beyond_those_A": 3.56, "Voronoi_volume_A3": 14.3}, "nearest_atom_to_that_site_now_A": 2.14, "Si_to_that_A": 2.33, "over_the_lowest_form_eV": {"r²SCAN": 0.0}}, {"form": "B", "Si": {"height_A": 0.64, "neighbours_A": {"Rh": [2.38, 2.46, 2.48, 2.52, 2.52, 2.55, 2.55, 2.55, 2.61]}, "next_atom_beyond_those_A": 3.18, "Voronoi_volume_A3": 12.6, "from_the_nearest_Rh_site_A": 0.1, "Bader_charge_e": 0.85}, "emptiest_Rh_site_before_it_was_emptied": {"height_A": 1.77, "neighbours_A": {"Rh": [2.45, 2.6, 2.63, 2.63, 2.64, 2.64, 2.67, 2.67, 2.72, 2.72]}, "next_atom_beyond_those_A": 3.56, "Voronoi_volume_A3": 14.3}, "nearest_atom_to_that_site_now_A": 2.17, "Si_to_that_A": 4.58, "over_the_lowest_form_eV": {"r²SCAN": 0.02}}, {"form": "C", "Si": {"height_A": 1.91, "neighbours_A": {"Rh": [2.35, 2.46, 2.48, 2.5, 2.52, 2.52, 2.67, 2.7, 2.78, 2.87]}, "next_atom_beyond_those_A": 3.52, "Voronoi_volume_A3": 13.3, "from_the_nearest_Rh_site_A": 0.17, "Bader_charge_e": 0.92}, "emptiest_Rh_site_before_it_was_emptied": {"height_A": 1.77, "neighbours_A": {"Rh": [2.45, 2.6, 2.63, 2.63, 2.64, 2.64, 2.67, 2.67, 2.72, 2.72]}, "next_atom_beyond_those_A": 3.56, "Voronoi_volume_A3": 14.3}, "nearest_atom_to_that_site_now_A": 2.17, "Si_to_that_A": 3.78, "over_the_lowest_form_eV": {"r²SCAN": 0.07}}, {"form": "D", "Si": {"height_A": 0.62, "neighbours_A": {"Rh": [2.34, 2.47, 2.47, 2.48, 2.53, 2.53, 2.53, 2.56, 2.56]}, "next_atom_beyond_those_A": 3.16, "Voronoi_volume_A3": 12.3, "from_the_nearest_Rh_site_A": 0.13, "Bader_charge_e": 0.89}, "emptiest_Rh_site_before_it_was_emptied": {"height_A": 0.58, "neighbours_A": {"Rh": [2.45, 2.59, 2.59, 2.6, 2.61, 2.7, 2.7, 2.72, 2.72]}, "next_atom_beyond_those_A": 3.22, "Voronoi_volume_A3": 14.4}, "nearest_atom_to_that_site_now_A": 2.22, "Si_to_that_A": 3.35, "over_the_lowest_form_eV": {"r²SCAN": 0.08}}, {"form": "E", "Si": {"height_A": 1.93, "neighbours_A": {"Rh": [2.35, 2.46, 2.47, 2.47, 2.48, 2.48, 2.7, 2.7, 2.78]}, "next_atom_beyond_those_A": 3.3, "Voronoi_volume_A3": 13.5, "from_the_nearest_Rh_site_A": 0.19, "Bader_charge_e": 0.97}, "emptiest_Rh_site_before_it_was_emptied": {"height_A": 0.58, "neighbours_A": {"Rh": [2.45, 2.59, 2.59, 2.6, 2.61, 2.7, 2.7, 2.72, 2.72]}, "next_atom_beyond_those_A": 3.22, "Voronoi_volume_A3": 14.4}, "nearest_atom_to_that_site_now_A": 2.21, "Si_to_that_A": 4.69, "over_the_lowest_form_eV": {"r²SCAN": 0.2}}, {"form": "F", "Si": {"height_A": 1.91, "neighbours_A": {"Rh": [2.36, 2.46, 2.48, 2.48, 2.48, 2.5, 2.68, 2.73, 2.78]}, "next_atom_beyond_those_A": 3.51, "Voronoi_volume_A3": 13.9, "from_the_nearest_Rh_site_A": 0.18, "Bader_charge_e": 0.92}, "emptiest_Rh_site_before_it_was_emptied": {"height_A": 2.27, "neighbours_A": {"Rh": [2.59, 2.59, 2.67, 2.67, 2.68, 2.68, 2.69, 2.7, 2.71, 2.71, 2.73]}, "next_atom_beyond_those_A": 3.31, "Voronoi_volume_A3": 14.2}, "nearest_atom_to_that_site_now_A": 2.32, "Si_to_that_A": 2.74, "over_the_lowest_form_eV": {"r²SCAN": 0.28}}, {"form": "G", "Si": {"height_A": 1.92, "neighbours_A": {"Rh": [2.37, 2.47, 2.49, 2.49, 2.5, 2.51, 2.66, 2.66, 2.77]}, "next_atom_beyond_those_A": 3.52, "Voronoi_volume_A3": 14.2, "from_the_nearest_Rh_site_A": 0.16, "Bader_charge_e": 0.88}, "emptiest_Rh_site_before_it_was_emptied": {"height_A": 0.99, "neighbours_A": {"Rh": [2.7, 2.7, 2.72, 2.72, 2.72, 2.72, 2.73, 2.73, 2.73, 2.77]}, "next_atom_beyond_those_A": 3.31, "Voronoi_volume_A3": 16.0}, "nearest_atom_to_that_site_now_A": 2.63, "Si_to_that_A": 2.75, "over_the_lowest_form_eV": {"r²SCAN": 0.31}}, {"form": "H", "Si": {"height_A": 1.01, "neighbours_A": {"Rh": [2.29, 2.31, 2.43, 2.43, 2.43, 2.46, 2.81, 2.81]}, "next_atom_beyond_those_A": 3.36, "Voronoi_volume_A3": 14.2, "from_the_nearest_Rh_site_A": 1.8, "Bader_charge_e": 1.18}, "emptiest_Rh_site_before_it_was_emptied": {"height_A": 1.77, "neighbours_A": {"Rh": [2.45, 2.6, 2.63, 2.63, 2.64, 2.64, 2.67, 2.67, 2.72, 2.72]}, "next_atom_beyond_those_A": 3.56, "Voronoi_volume_A3": 14.3}, "nearest_atom_to_that_site_now_A": 2.05, "Si_to_that_A": 2.05, "over_the_lowest_form_eV": {"r²SCAN": 0.34}}, {"form": "I", "Si": {"height_A": 0.51, "neighbours_A": {"Rh": [2.4, 2.4, 2.5, 2.5, 2.5, 2.59, 2.6, 2.76]}, "next_atom_beyond_those_A": 3.02, "Voronoi_volume_A3": 14.2, "from_the_nearest_Rh_site_A": 0.15, "Bader_charge_e": 0.84}, "emptiest_Rh_site_before_it_was_emptied": {"height_A": 1.77, "neighbours_A": {"Rh": [2.45, 2.6, 2.63, 2.63, 2.64, 2.64, 2.67, 2.67, 2.72, 2.72]}, "next_atom_beyond_those_A": 3.56, "Voronoi_volume_A3": 14.3}, "nearest_atom_to_that_site_now_A": 2.34, "Si_to_that_A": 2.34, "over_the_lowest_form_eV": {"r²SCAN": 0.45}}, {"form": "J", "Si": {"height_A": 1.74, "neighbours_A": {"Rh": [2.38, 2.39, 2.43, 2.56, 2.58, 2.59, 2.63, 2.64, 2.7]}, "next_atom_beyond_those_A": 3.42, "Voronoi_volume_A3": 13.4, "from_the_nearest_Rh_site_A": 0.1, "Bader_charge_e": 0.98}, "emptiest_Rh_site_before_it_was_emptied": {"height_A": 0.58, "neighbours_A": {"Rh": [2.45, 2.59, 2.59, 2.6, 2.61, 2.7, 2.7, 2.72, 2.72]}, "next_atom_beyond_those_A": 3.22, "Voronoi_volume_A3": 14.4}, "nearest_atom_to_that_site_now_A": 1.98, "Si_to_that_A": 2.45, "over_the_lowest_form_eV": {"r²SCAN": 0.47}}], "lowest_form_over_the_lowest_state_of_Si_here_eV": {"r²SCAN": 1.21, "PBEsol": 1.32, "RPBE": 1.11}, "main_hops": [{"hop": 1, "between_forms": ["C", "H"], "atoms_that_move_A": [["Si", 2.09]], "Si_at_the_top": {"height_A": 1.42, "neighbours_A": {"Rh": [2.26, 2.31, 2.32, 2.36, 2.54]}, "next_atom_beyond_those_A": 2.81, "Voronoi_volume_A3": 14.6, "Bader_charge_e": 1.23}, "top_over_its_two_ends_eV": {"r²SCAN": [0.64, 0.37]}, "top_over_the_lowest_form_eV": {"r²SCAN": 0.71}}, {"hop": 2, "between_forms": ["J", "I"], "atoms_that_move_A": [["Si", 2.34]], "Si_at_the_top": {"height_A": 0.73, "neighbours_A": {"Rh": [2.3, 2.33, 2.33, 2.46]}, "next_atom_beyond_those_A": 2.73, "Voronoi_volume_A3": 15.6, "Bader_charge_e": 1.23}, "top_over_its_two_ends_eV": {"r²SCAN": [0.34, 0.36]}, "top_over_the_lowest_form_eV": {"r²SCAN": 0.81}}, {"hop": 3, "between_forms": ["F", "C"], "atoms_that_move_A": [["Rh", 2.68]], "Rh_at_the_top": {"height_A": 1.58, "neighbours_A": {"Rh": [2.43, 2.5, 2.5, 2.65, 2.66, 2.82, 2.96, 3.02]}, "next_atom_beyond_those_A": 3.08, "Voronoi_volume_A3": 16.5, "Bader_charge_e": 0.02}, "top_over_its_two_ends_eV": {"r²SCAN": [0.57, 0.77]}, "top_over_the_lowest_form_eV": {"r²SCAN": 0.84}}, {"hop": 4, "between_forms": ["G", "J"], "atoms_that_move_A": [["Rh", 1.96]], "Rh_at_the_top": {"height_A": 0.06, "neighbours_A": {"Si": [2.3], "Rh": [2.66, 2.71, 2.72, 2.74, 2.82, 3.0]}, "next_atom_beyond_those_A": 3.21, "Voronoi_volume_A3": 18.7, "Bader_charge_e": -0.27}, "top_over_its_two_ends_eV": {"r²SCAN": [0.55, 0.39]}, "top_over_the_lowest_form_eV": {"r²SCAN": 0.86}}, {"hop": 5, "between_forms": ["one that isn't listed", "one that isn't listed"], "atoms_that_move_A": [["Rh", 2.5]], "Rh_at_the_top": {"height_A": 0.56, "neighbours_A": {"Rh": [2.42, 2.5, 2.52, 2.7, 2.74], "Si": [2.63]}, "next_atom_beyond_those_A": 3.03, "Voronoi_volume_A3": 17.5, "Bader_charge_e": -0.03}, "top_over_the_lowest_form_eV": {"r²SCAN": 0.92}}, {"hop": 6, "between_forms": ["one that isn't listed", "I"], "atoms_that_move_A": [["Rh", 2.42]], "Rh_at_the_top": {"height_A": 1.14, "neighbours_A": {"Si": [2.27], "Rh": [2.59, 2.64, 2.7, 2.75, 2.77, 2.89, 2.96]}, "next_atom_beyond_those_A": 3.25, "Voronoi_volume_A3": 17.7, "Bader_charge_e": -0.32}, "top_over_the_lowest_form_eV": {"r²SCAN": 0.92}}, {"hop": 7, "between_forms": ["E", "G"], "atoms_that_move_A": [["Rh", 2.21]], "Rh_at_the_top": {"height_A": 0.56, "neighbours_A": {"Rh": [2.44, 2.51, 2.52, 2.65, 2.67, 2.82, 3.07]}, "next_atom_beyond_those_A": 3.23, "Voronoi_volume_A3": 17.9, "Bader_charge_e": 0.02}, "top_over_its_two_ends_eV": {"r²SCAN": [0.75, 0.64]}, "top_over_the_lowest_form_eV": {"r²SCAN": 0.95}}], "lowest_route_along_[001]": {"hops_in_a_repeat": 6, "repeat_A": {"[001]": 3.8, "[1-30]": 0.0}, "highest_hop": 3, "migration_barrier_eV": {"r²SCAN": 0.84, "PBEsol": 0.9, "RPBE": 0.75}}, "lowest_route_along_[1-30]": {"hops_in_a_repeat": 24, "repeat_A": {"[001]": 0.0, "[1-30]": 6.01}, "highest_hop": 7, "migration_barrier_eV": {"r²SCAN": 0.95, "PBEsol": 1.09, "RPBE": 0.86}}}, {"defect": "Si as an interstitial, or on a site beside an interstitial Rh atom", "searched": {"PET-MAD": {"starts": 142, "forms": 37, "paths": 362}, "r²SCAN": {"forms": 5, "paths": 6, "further_tops_looked_at": 6}}, "forms": [{"form": "A", "Si": {"height_A": 0.75, "neighbours_A": {"Rh": [2.31, 2.32, 2.32, 2.35, 2.41, 2.47, 2.47]}, "next_atom_beyond_those_A": 2.78, "Voronoi_volume_A3": 11.9, "from_the_nearest_Rh_site_A": 1.78, "Bader_charge_e": 1.35}, "host_atoms_well_off_their_sites": 1, "over_the_lowest_form_eV": {"r²SCAN": 0.0}}, {"form": "B", "Si": {"height_A": 1.64, "neighbours_A": {"Rh": [2.33, 2.33, 2.36, 2.37, 2.4, 2.48, 2.6]}, "next_atom_beyond_those_A": 2.88, "Voronoi_volume_A3": 12.8, "from_the_nearest_Rh_site_A": 0.7, "Bader_charge_e": 1.23}, "Rh_atom_farthest_off_a_site": {"height_A": 1.11, "neighbours_A": {"Si": [2.33], "Rh": [2.49, 2.49, 2.52, 2.53, 2.53, 2.67, 2.8, 2.85]}, "next_atom_beyond_those_A": 3.02, "Voronoi_volume_A3": 13.5, "from_the_nearest_Rh_site_A": 1.6}, "Si_to_that_A": 2.33, "host_atoms_well_off_their_sites": 2, "over_the_lowest_form_eV": {"r²SCAN": 0.62}}, {"form": "C", "Si": {"height_A": 0.6, "neighbours_A": {"Rh": [2.37, 2.43, 2.43, 2.43, 2.48, 2.58, 2.61, 2.72, 2.82, 3.04]}, "next_atom_beyond_those_A": 3.51, "Voronoi_volume_A3": 12.9, "from_the_nearest_Rh_site_A": 0.28, "Bader_charge_e": 0.92}, "Rh_atom_farthest_off_a_site": {"height_A": 1.14, "neighbours_A": {"Rh": [2.45, 2.51, 2.51, 2.53, 2.58, 2.64, 2.7, 2.7, 2.92, 2.98]}, "next_atom_beyond_those_A": 3.29, "Voronoi_volume_A3": 14.1, "from_the_nearest_Rh_site_A": 1.62}, "Si_to_that_A": 4.5, "host_atoms_well_off_their_sites": 4, "over_the_lowest_form_eV": {"r²SCAN": 1.04}}, {"form": "D", "Si": {"height_A": 1.85, "neighbours_A": {"Rh": [2.43, 2.47, 2.56, 2.56, 2.57, 2.57, 2.64, 2.65, 2.7, 2.7]}, "next_atom_beyond_those_A": 3.65, "Voronoi_volume_A3": 13.5, "from_the_nearest_Rh_site_A": 0.11, "Bader_charge_e": 0.8}, "Rh_atom_farthest_off_a_site": {"height_A": 1.19, "neighbours_A": {"Rh": [2.44, 2.5, 2.5, 2.55, 2.6, 2.62, 2.73, 2.87, 2.95, 3.08]}, "next_atom_beyond_those_A": 3.38, "Voronoi_volume_A3": 14.6, "from_the_nearest_Rh_site_A": 1.46}, "Si_to_that_A": 4.56, "host_atoms_well_off_their_sites": 4, "over_the_lowest_form_eV": {"r²SCAN": 1.27}}], "lowest_form_over_the_lowest_state_of_Si_here_eV": {"r²SCAN": 0.03, "PBEsol": 0.08, "RPBE": 0.0}, "main_hops": [{"hop": 1, "between_forms": ["A", "B"], "atoms_that_move_A": [["Rh", 1.6], ["Si", 1.5], ["Rh", 1.15]], "Si_at_the_top": {"height_A": 1.19, "neighbours_A": {"Rh": [2.3, 2.31, 2.36, 2.45, 2.5, 2.54, 2.58, 2.64]}, "next_atom_beyond_those_A": 3.11, "Voronoi_volume_A3": 12.6, "Bader_charge_e": 1.16}, "top_over_its_two_ends_eV": {"r²SCAN": [0.7, 0.07]}, "top_over_the_lowest_form_eV": {"r²SCAN": 0.7}}, {"hop": 2, "between_forms": ["D", "B"], "atoms_that_move_A": [["Rh", 1.6], ["Rh", 1.57], ["Rh", 1.42], ["Rh", 1.2], ["Rh", 1.12]], "Rh_at_the_top": {"height_A": 1.06, "neighbours_A": {"Si": [2.62], "Rh": [2.66, 2.66, 2.68, 2.69, 2.71, 2.71, 2.72, 2.76, 2.76, 2.76]}, "next_atom_beyond_those_A": 3.49, "Voronoi_volume_A3": 14.8, "Bader_charge_e": -0.05}, "top_over_its_two_ends_eV": {"r²SCAN": [0.14, 0.79]}, "top_over_the_lowest_form_eV": {"r²SCAN": 1.42}}, {"hop": 3, "between_forms": ["A", "C"], "atoms_that_move_A": [["Si", 2.74], ["Rh", 2.1], ["Rh", 1.7], ["Rh", 1.44]], "Si_at_the_top": {"height_A": 0.49, "neighbours_A": {"Rh": [2.14, 2.17, 2.25, 2.37, 2.48]}, "next_atom_beyond_those_A": 2.74, "Voronoi_volume_A3": 12.8, "Bader_charge_e": 1.69}, "top_over_its_two_ends_eV": {"r²SCAN": [1.86, 0.82]}, "top_over_the_lowest_form_eV": {"r²SCAN": 1.86}}], "lowest_route_along_[001]": {"hops_in_a_repeat": 4, "repeat_A": {"[001]": 3.8, "[1-30]": 0.0}, "highest_hop": 2, "migration_barrier_eV": {"r²SCAN": 1.42, "PBEsol": 1.46, "RPBE": 1.34}}, "lowest_route_along_[1-30]": {"hops_in_a_repeat": 4, "repeat_A": {"[001]": 0.0, "[1-30]": 6.01}, "highest_hop": 3, "migration_barrier_eV": {"r²SCAN": 1.86, "PBEsol": 2.02, "RPBE": 1.73}}}], "result": {"in the perfect crystal": {"carried_in_r²SCAN_by": "Si in place of Rh, with one Rh vacancy", "activation_energy_eV": {"r²SCAN": 2.86, "PBEsol": 3.24, "RPBE": 2.62}}, "along [001]": {"carried_in_r²SCAN_by": "Si as an interstitial, or on a site beside an interstitial Rh atom", "activation_energy_eV": {"r²SCAN": 1.44, "PBEsol": 1.54, "RPBE": 1.34}}, "along [1-30]": {"carried_in_r²SCAN_by": "Si as an interstitial, or on a site beside an interstitial Rh atom", "activation_energy_eV": {"r²SCAN": 1.89, "PBEsol": 2.1, "RPBE": 1.73}}, "segregation_energy_eV_negative_if_bound": {"r²SCAN": -0.67, "PBEsol": -0.7, "RPBE": -0.67}, "easiest_top_over_the_lowest_state_in_the_perfect_crystal_eV": {"r²SCAN": 0.77, "PBEsol": 0.84, "RPBE": 0.67}, "easiest_direction_less_the_perfect_crystal_eV": {"r²SCAN": -1.41, "PBEsol": -1.7, "RPBE": -1.28}, "agreement": "The methods agree on the sign. In r²SCAN, PBEsol and RPBE the activation energy is lower along the boundary. They span 0.42 eV, or 25% of the largest.", "with_the_segregation_energy_counted": {"about": "That difference plus the segregation energy is the change in the activation energy of the flux of Si, while it's dilute and in equilibrium with the perfect crystal. A strongly bound one soon fills its sites, and then gains less.", "easiest_direction_less_the_perfect_crystal_eV": {"r²SCAN": -2.08, "PBEsol": -2.4, "RPBE": -1.95}, "agreement": "The methods agree on the sign. In r²SCAN, PBEsol and RPBE that flux has a lower activation energy along the boundary. They span 0.45 eV, or 19% of the largest."}, "log10_rates": {"about": "The common logarithm of (kT/h) exp(−E/kT), per second, with that activation energy as E. The prefactor is assumed, and entropies and correlation are left out, so it may be off by a few powers of ten.", "at_100_C": {"easiest direction": {"r²SCAN": -6.6, "PBEsol": -7.9, "RPBE": -5.2, "spread": 2.7}, "perfect crystal": {"r²SCAN": -25.7, "PBEsol": -30.9, "RPBE": -22.5, "spread": 8.4}}, "at_400_C": {"easiest direction": {"r²SCAN": 2.4, "PBEsol": 1.6, "RPBE": 3.1, "spread": 1.5}, "perfect crystal": {"r²SCAN": -8.3, "PBEsol": -11.1, "RPBE": -6.5, "spread": 4.6}}}}, "structures": {"of": "Si as an interstitial, or on a site beside an interstitial Rh atom, at the boundary, relaxed in r²SCAN", "cell_A": [[7.6012, 6.0093, 0.0], [-7.6012, 6.0093, 0.0], [0.0, 0.0, 23.541]], "boundary_at_z_A": 11.77, "symbols": "Rh Rh Rh Rh Rh Rh Rh Rh Rh Rh Rh Rh Rh Rh Rh Rh Rh Rh Rh Rh Rh Rh Rh Rh Rh Rh Rh Rh Rh Rh Rh Rh Rh Rh Rh Rh Rh Rh Rh Rh Rh Rh Rh Rh Rh Rh Rh Rh Rh Rh Rh Rh Rh Rh Rh Rh Rh Rh Rh Rh Rh Rh Rh Rh Rh Rh Rh Rh Rh Rh Rh Rh Rh Rh Rh Rh Rh Rh Rh Rh Rh Rh Rh Rh Rh Rh Rh Rh Rh Rh Rh Rh Rh Rh Rh Rh Rh Rh Rh Rh Rh Rh Rh Rh Rh Rh Rh Rh Rh Rh Rh Rh Rh Rh Rh Rh Rh Rh Rh Rh Rh Rh Rh Rh Rh Rh Rh Rh Rh Rh Rh Rh Rh Rh Rh Rh Rh Rh Rh Rh Rh Rh Rh Rh Rh Rh Rh Rh Rh Rh Rh Rh Si", "lowest_form_A": [[-1.9, 8.8, 0.58], [-3.8, 6.89, 0.99], [-1.9, 11.11, 1.77], [-1.9, 8.11, 21.77], [-3.8, 9.9, 22.55], [-1.9, 11.8, 22.96], [1.9, 2.79, 0.58], [0.0, 0.88, 0.99], [1.9, 5.11, 1.77], [1.9, 2.1, 21.77], [0.0, 3.89, 22.55], [1.9, 5.79, 22.96], [1.9, 8.8, 0.58], [0.0, 6.89, 0.99], [1.9, 11.11, 1.77], [1.9, 8.11, 21.77], [0.0, 9.9, 22.55], [1.9, 11.8, 22.96], [5.7, 8.8, 0.58], [3.8, 6.89, 0.99], [5.7, 11.11, 1.77], [5.7, 8.11, 21.77], [3.8, 9.9, 22.55], [5.7, 11.8, 22.96], [-3.8, 9.3, 2.25], [-1.9, 7.5, 2.84], [-3.8, 11.69, 3.47], [-1.9, 9.88, 4.09], [-3.81, 8.09, 4.67], [-1.91, 6.3, 5.24], [-3.79, 10.49, 5.86], [-1.88, 8.67, 6.47], [-3.81, 6.88, 7.06], [-1.88, 11.09, 7.64], [-3.77, 9.26, 8.21], [-1.9, 7.45, 8.88], [-3.8, 11.69, 9.42], [-1.91, 9.83, 9.96], [-3.79, 8.07, 10.77], [-1.93, 6.18, 11.19], [-1.92, 9.25, 12.35], [-3.8, 11.17, 12.86], [-1.92, 6.95, 13.56], [-3.79, 8.75, 14.09], [-1.89, 10.55, 14.64], [-3.82, 6.35, 15.27], [-1.9, 8.15, 15.9], [-3.8, 9.95, 16.48], [-1.9, 11.74, 17.05], [-3.81, 7.53, 17.67], [-1.9, 9.34, 18.29], [-3.8, 11.13, 18.87], [-1.91, 6.91, 19.45], [-3.8, 8.72, 20.07], [-1.9, 10.52, 20.7], [-3.8, 6.31, 21.28], [0.0, 3.29, 2.26], [1.9, 1.49, 2.85], [-0.0, 5.68, 3.48], [1.9, 3.87, 4.1], [0.0, 2.07, 4.68], [1.9, 0.28, 5.25], [-0.0, 4.48, 5.86], [1.89, 2.66, 6.51], [-0.0, 0.88, 7.1], [1.9, 5.08, 7.61], [-0.0, 3.26, 8.3], [1.88, 1.44, 8.94], [-0.0, 5.71, 9.45], [2.06, 3.86, 9.95], [-0.0, 1.59, 11.52], [2.02, 0.04, 11.18], [1.98, 3.29, 12.38], [-0.0, 5.26, 12.88], [1.89, 0.95, 13.51], [-0.0, 2.77, 14.07], [1.9, 4.55, 14.68], [-0.0, 0.34, 15.25], [1.89, 2.14, 15.89], [-0.0, 3.94, 16.49], [1.9, 5.73, 17.07], [-0.0, 1.52, 17.67], [1.9, 3.33, 18.29], [-0.0, 5.12, 18.88], [1.9, 0.9, 19.44], [-0.0, 2.7, 20.07], [1.9, 4.51, 20.69], [0.0, 0.3, 21.28], [0.0, 9.3, 2.26], [1.9, 7.5, 2.84], [0.0, 11.7, 3.47], [1.9, 9.88, 4.09], [0.0, 8.09, 4.65], [1.91, 6.3, 5.24], [-0.0, 10.49, 5.87], [1.88, 8.67, 6.46], [-0.0, 6.88, 7.03], [1.88, 11.09, 7.64], [-0.0, 9.26, 8.26], [1.89, 7.45, 8.88], [-0.0, 11.66, 9.52], [1.91, 9.83, 9.96], [-0.0, 8.09, 10.78], [1.92, 6.18, 11.19], [1.92, 9.25, 12.35], [-0.0, 11.11, 12.78], [1.91, 6.95, 13.56], [-0.0, 8.74, 14.04], [1.88, 10.54, 14.64], [-0.0, 6.37, 15.32], [1.89, 8.15, 15.9], [-0.0, 9.95, 16.47], [1.89, 11.74, 17.05], [-0.0, 7.55, 17.69], [1.9, 9.34, 18.29], [-0.0, 11.13, 18.87], [1.9, 6.91, 19.45], [-0.0, 8.72, 20.07], [1.9, 10.52, 20.7], [-0.0, 6.31, 21.28], [3.8, 9.3, 2.25], [5.7, 7.5, 2.84], [3.8, 11.69, 3.47], [5.7, 9.88, 4.1], [3.81, 8.09, 4.67], [5.7, 6.29, 5.25], [3.79, 10.49, 5.86], [5.71, 8.67, 6.5], [3.81, 6.88, 7.06], [5.7, 11.09, 7.61], [3.77, 9.26, 8.21], [5.72, 7.45, 8.94], [3.8, 11.69, 9.42], [5.54, 9.87, 9.95], [3.79, 8.06, 10.77], [5.57, 6.05, 11.19], [5.62, 9.3, 12.38], [3.79, 11.17, 12.86], [5.7, 6.96, 13.51], [3.78, 8.75, 14.09], [5.7, 10.56, 14.68], [3.81, 6.35, 15.27], [5.71, 8.15, 15.89], [3.79, 9.95, 16.48], [5.7, 11.74, 17.07], [3.8, 7.53, 17.67], [5.7, 9.34, 18.29], [3.8, 11.13, 18.87], [5.7, 6.91, 19.44], [3.8, 8.72, 20.07], [5.7, 10.52, 20.7], [3.8, 6.31, 21.28], [-0.0, 3.88, 11.02]], "top_of_the_easiest_route_A": [[-1.9, 8.8, 0.58], [-3.8, 6.89, 0.99], [-1.9, 11.11, 1.77], [-1.9, 8.11, 21.77], [-3.8, 9.9, 22.55], [-1.9, 11.8, 22.96], [1.9, 2.79, 0.58], [0.0, 0.88, 0.99], [1.9, 5.11, 1.77], [1.9, 2.1, 21.77], [0.0, 3.89, 22.55], [1.9, 5.79, 22.96], [1.9, 8.8, 0.58], [0.0, 6.89, 0.99], [1.9, 11.11, 1.77], [1.9, 8.11, 21.77], [0.0, 9.9, 22.55], [1.9, 11.8, 22.96], [5.7, 8.8, 0.58], [3.8, 6.89, 0.99], [5.7, 11.11, 1.77], [5.7, 8.11, 21.77], [3.8, 9.9, 22.55], [5.7, 11.8, 22.96], [-3.8, 9.31, 2.26], [-1.9, 7.52, 2.84], [-3.8, 11.71, 3.48], [-1.9, 9.9, 4.09], [-3.81, 8.11, 4.68], [-1.92, 6.33, 5.24], [-3.8, 10.52, 5.86], [-1.89, 8.7, 6.47], [-3.83, 6.92, 7.08], [-1.9, 11.14, 7.64], [-3.78, 9.3, 8.17], [-1.96, 7.49, 8.93], [-3.79, 11.88, 9.38], [-1.97, 9.87, 9.98], [-3.75, 7.77, 11.33], [-1.79, 6.09, 11.19], [-1.86, 9.26, 12.37], [-3.85, 11.09, 12.78], [-1.9, 6.9, 13.53], [-3.75, 8.7, 14.1], [-1.9, 10.51, 14.66], [-3.79, 6.29, 15.27], [-1.88, 8.1, 15.91], [-3.79, 9.91, 16.49], [-1.89, 11.69, 17.07], [-3.8, 7.5, 17.67], [-1.9, 9.3, 18.29], [-3.8, 11.11, 18.87], [-1.9, 6.89, 19.45], [-3.8, 8.7, 20.07], [-1.9, 10.51, 20.7], [-3.8, 6.3, 21.28], [-0.0, 3.3, 2.26], [1.9, 1.51, 2.85], [-0.0, 5.7, 3.47], [1.9, 3.9, 4.11], [0.0, 2.1, 4.68], [1.89, 0.31, 5.26], [0.0, 4.52, 5.86], [1.88, 2.7, 6.52], [0.01, 0.92, 7.11], [1.91, 5.08, 7.69], [-0.03, 3.33, 8.2], [1.87, 1.6, 9.06], [0.02, 5.82, 9.41], [2.78, 3.9, 10.36], [0.33, 3.62, 10.67], [1.95, -0.01, 11.19], [1.91, 3.18, 12.54], [0.07, 5.15, 12.84], [1.91, 0.84, 13.56], [-0.04, 2.72, 14.13], [1.91, 4.51, 14.72], [-0.0, 0.27, 15.27], [1.91, 2.09, 15.9], [-0.0, 3.89, 16.51], [1.9, 5.69, 17.07], [-0.0, 1.49, 17.67], [1.9, 3.3, 18.29], [0.0, 5.1, 18.88], [1.9, 0.88, 19.44], [0.0, 2.68, 20.07], [1.9, 4.5, 20.7], [0.0, 0.29, 21.28], [0.0, 9.32, 2.25], [1.9, 7.51, 2.85], [0.0, 11.71, 3.47], [1.9, 9.9, 4.1], [-0.01, 8.12, 4.65], [1.9, 6.32, 5.26], [-0.0, 10.53, 5.88], [1.88, 8.73, 6.47], [-0.01, 6.92, 7.04], [1.88, 11.16, 7.69], [-0.03, 9.31, 8.27], [1.88, 7.5, 8.85], [-0.02, 11.7, 9.52], [1.88, 9.84, 9.98], [-0.07, 8.13, 10.73], [1.92, 6.34, 11.29], [1.91, 8.99, 12.38], [0.04, 11.01, 12.8], [-0.03, 1.43, 11.78], [0.01, 8.66, 14.08], [1.91, 10.46, 14.63], [0.01, 6.3, 15.27], [1.91, 8.08, 15.88], [0.01, 9.9, 16.47], [1.9, 11.7, 17.04], [0.01, 7.5, 17.68], [1.9, 9.31, 18.29], [-0.0, 11.1, 18.86], [1.9, 6.89, 19.45], [0.0, 8.7, 20.07], [1.9, 10.51, 20.68], [-0.0, 6.3, 21.29], [3.8, 9.31, 2.25], [5.7, 7.51, 2.84], [3.79, 11.71, 3.47], [5.69, 9.91, 4.1], [3.8, 8.12, 4.66], [5.71, 6.32, 5.25], [3.78, 10.53, 5.87], [5.69, 8.71, 6.48], [3.8, 6.93, 7.03], [5.68, 11.14, 7.61], [3.77, 9.3, 8.23], [5.76, 7.51, 8.91], [3.79, 11.73, 9.47], [5.56, 9.91, 9.91], [3.86, 8.16, 10.73], [5.55, 6.09, 11.19], [5.7, 9.29, 12.32], [3.79, 11.09, 12.81], [5.7, 6.9, 13.53], [3.82, 8.7, 14.06], [5.71, 10.51, 14.66], [3.79, 6.3, 15.22], [5.69, 8.1, 15.91], [3.8, 9.9, 16.47], [5.7, 11.69, 17.08], [3.8, 7.49, 17.66], [5.7, 9.3, 18.3], [3.81, 11.1, 18.86], [5.7, 6.89, 19.44], [3.8, 8.7, 20.07], [5.7, 10.51, 20.7], [3.8, 6.3, 21.28], [1.89, 6.85, 13.64]]}, "notes_on_the_results": {"doubts": ["For Si as an interstitial, or on a site beside an interstitial Rh atom, at the boundary: its highest hop along [1-30] moves 4 atoms at once, by 8.0 Å in all, in a cell only 9.7 Å wide, so its barrier may depend on that width."]}, "run_times": ["search for forms and paths on the learned potential PET-MAD, 22 runs (107 to 153 atoms): 1 to 1,199 s each on 8 vCPUs (AMD EPYC, AMD EPYC 9755, Intel Xeon).", "search for forms and paths on the learned potential PET-MAD, 4 runs (151 to 153 atoms): 47 to 2,728 s each on 16 vCPUs (AMD EPYC, AMD EPYC 9755, Intel Xeon).", "r²SCAN relaxations of forms, paths and saddles in the DFT code, 45 runs (107 to 153 atoms): 261 to 9,380 s each on 8 vCPUs (AMD EPYC, Intel Xeon).", "r²SCAN single point, with a search for lower electronic states, in the DFT code, 29 runs (107 to 153 atoms): 34 to 59 s each on one H100.", "PBEsol stresses of the perfect crystal, for its lattice, in the DFT code (1 atoms): 6 s on 16 vCPUs (AMD EPYC).", "PBEsol single point, with a search for lower electronic states, in the DFT code, 9 runs (151 to 153 atoms): 23 to 25 s each on one H100.", "RPBE stresses of the perfect crystal, for its lattice, in the DFT code (1 atoms): 5 s on 16 vCPUs (AMD EPYC).", "RPBE single point, with a search for lower electronic states, in the DFT code, 9 runs (151 to 153 atoms): 25 to 30 s each on one H100.", "r²SCAN relaxations of forms, paths and saddles in the DFT code, 8 runs (153 atoms): 11 to 34 s each on one H100.", "force constants on the learned potential PET-MAD, from which DFT's optimiser starts, 4 runs (153 atoms): 58 to 76 s each on 8 vCPUs (AMD EPYC 9755).", "r²SCAN single point, with a search for lower electronic states, in the DFT code, 2 runs (108 to 152 atoms): 39 to 40 s each on one H200.", "PBEsol single point, with a search for lower electronic states, in the DFT code (152 atoms): 24 s on one H200.", "RPBE single point, with a search for lower electronic states, in the DFT code (152 atoms): 23 s on one H200.", "PBEsol single point, with a search for lower electronic states, in the DFT code, 4 runs (107 to 108 atoms): 139 to 1,572 s each on 8 vCPUs (AMD EPYC, AMD EPYC 9755, Intel Xeon).", "RPBE single point, with a search for lower electronic states, in the DFT code, 4 runs (107 to 108 atoms): 259 to 553 s each on 8 vCPUs (AMD EPYC, Intel Xeon)."]}